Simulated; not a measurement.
{"formula": "SbSiSe3", "space_group": "R-3", "property": "orbital make-up of the electronic states", "method": {"name": "r²SCAN+rVV10, with Löwdin's projections of the states", "program": "our DFT code", "known_error": "In our tests on 61 crystals, our DFT code and VASP agreed within 0.05 eV on a centre and 1 point on a share nine times in ten, but another choice of orbitals often changes a share by 10 to 60% of itself, and typically moves a centre by 0.1 eV, or by 0.3 for an early metal's d and 0.7 for a metal's p."}, "notes": ["Our DFT code projects the states on free atoms' orbitals, made orthogonal by Löwdin's method, and our own script averages over energy, so counts and shares are approximate.", "A shell's centre is the mean energy of the middle 80% of its filled states, over all its element's atoms, and its marks are the means around their 10% and 90% points. Its count includes its share of the bonds, so a formally empty shell has one too.", "Energies are from the valence-band top, and states are counted down to −17 eV. A shell may have gaps between its marks, so its centre is a mean and needn't be a level. Weight in a distant band can pull a mark far out, and the centre too.", "The shares of the highest filled and the lowest empty state are means over any states that are degenerate with them. Those within 0.3 eV can differ, since a flatter band nearby can outweigh that state.", "The rest of the states lies in shells that aren't named, such as most elements' outer s, or in no orbital, as between the atoms.", "These states are calculated without spin–orbit coupling, which would split Sb 5p and Se 4p.", "The remaining notes are on the crystal's structure and ground state.", "Without spin–orbit coupling, a narrow gap in r²SCAN+rVV10 of a compound of Sb, Te, Hg or Tl can be too wide as well as too narrow."], "structure": {"cell": {"a": 6.701, "c": 20.375}, "sites": [["Sb", "6c", 0, 0, 0.1663], ["Si", "6c", 0, 0, 0.4439], ["Se", "18f", 0.0004, 0.3259, 0.5902]], "relaxed_in": "r²SCAN+rVV10", "starting_structure": "a guess, made by putting other elements into a known structure and scaling its cell"}, "values": {"filled_shells": {"Sb 5s": {"electrons_per_atom": 2.0, "centre_eV": -8.71, "lower_mark_eV": -12.1, "upper_mark_eV": -1.3}, "Sb 5p": {"electrons_per_atom": 2.4, "centre_eV": null, "lower_mark_eV": null, "upper_mark_eV": -2.7}, "Si 3p": {"electrons_per_atom": 2.4, "centre_eV": null, "lower_mark_eV": null, "upper_mark_eV": -2.6}, "Se 4p": {"electrons_per_atom": 4.4, "centre_eV": -3.3, "lower_mark_eV": -6.5, "upper_mark_eV": -1.3}}, "shares_within_0.3_eV_of_the_valence_band_top_percent": {"Se 4p": 74, "Sb 5s": 12, "Sb 5p": 2, "Si 3p": 2, "the rest": 9}, "shares_within_0.3_eV_of_the_conduction_band_bottom_percent": {"Sb 5p": 44, "Se 4p": 24, "Si 3p": 11, "the rest": 21}, "shares_of_the_highest_filled_state_percent": {"Se 4p": 75, "Sb 5s": 10, "Si 3p": 1, "the rest": 14}, "shares_of_the_lowest_empty_state_percent": {"Sb 5p": 51, "Si 3p": 9, "Se 4p": 9, "the rest": 31}}, "ground_state": {"method": "r²SCAN+rVV10", "program": "our DFT code", "energy_above_hull_meV_per_atom": 24, "magnetic_order": "none"}, "notes_on_the_results": {"notes": ["Part of Sb 5p lies far down, among the s bands, which pull its lower mark down to −10.9 eV, and can pull its centre too, which comes out at −4.54 eV, so neither is given as a value.", "Part of Si 3p lies far down, among the s bands, which pull its lower mark down to −13.9 eV, and can pull its centre too, which comes out at −6.13 eV, so neither is given as a value."]}, "run_times": {"this_property": ["Our DFT code, r²SCAN+rVV10 single point with density of states (10 atoms, 6×6×6 k-mesh, 10×10×10 k-mesh for the density of states): 27 s on 16 vCPUs (AMD EPYC)."]}}